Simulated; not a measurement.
{"material": "Fd-3m MgIn₂S₄(100) on P6₃mc GaN(11-20)", "family": "junctions of semiconductors and insulators", "design": {"substrate": "GaN", "film": "MgIn2S4", "fit": 1}, "method": "One abrupt interface between two stoichiometric slabs in vacuum, at 0 K, with the film strained to the substrate. Indices are on the axes of each space group's standard setting. Each crystal was relaxed beforehand in r²SCAN+rVV10 in VASP. The learned potential PET-MAD ranked its faces and endings, and with D3 chose the arrangement, and but for magnetic metals and some other magnets set the film's thinning and inner displacements and each slab's far face, which DFT holds as they are. r²SCAN+rVV10 in our DFT code (PAW, 480 eV, dipole correction) relaxed up to 6 Å on each side of the interface, and the same atoms of each slab alone, for up to three pairs of endings. The values are those of the pair with the highest work of separation less the cost of its two cuts, which is the potential's less what the bare slabs gain in DFT. Band edges are those of the unstrained bulk crystals in HSE06, plus any spin–orbit shift from r²SCAN in VASP, lined up by the atoms' potentials in each slab's middle, and followed to the interface along any field there.", "check_against_measurements": {"summary": "The valence offsets were compared with published measurements on 103 pairs, whatever face was measured, and the conduction offsets on 40, many of them derived from measured gaps. They were 0.91 and 0.93 eV off (root mean square). Half of the valence offsets were within 0.38 eV, but 19 missed by over 1 eV, and the worst by 3.9 eV. Sorted afterwards, those with a face that is said to be made neutral by a partly filled plane, or with a warning of a field, did no better than predicting no change, and those with a gap of over 6 eV were about 1.2 eV off. The work and the dipole are unchecked. About a fifth of the library was added after this comparison: most of its magnets, ordered alloys and semimetals, every crystal of over 24 atoms, and those with Pr, Nd or a noble gas.", "properties": {"valence offset": {"bar": "missed, with a mean error in a change of 0.92 eV, against a bar of 0.35 and 1.76 for predicting no change", "least_change_taken_as_resolved": "0.95 eV"}, "conduction offset": {"bar": "missed, with a mean error in a change of 0.70 eV, against a bar of 0.35 and 1.42 for predicting no change", "least_change_taken_as_resolved": "0.95 eV"}}}, "known_limit": "Our DFT code often warns that a k-mesh, which is shifted off Γ, lacks the crystal's symmetry. For 107 bulk crystals with that warning, the HSE06 gaps were within 0.1 eV of VASP's. Its effect on the slabs is untested.", "warnings": ["Nothing tests how far the two crystals would react in time, or whether this interface could be grown. Other faces, endings or oxygen contents can give very different values."], "caution": "Some of these results are doubtful; see the notes after them.", "substrate": {"formula": "GaN", "space_group": "P6_3mc", "lattice_lengths_A": [3.182, 3.182, 5.183], "face": "(11-20)", "cells_in_the_ending": 1, "outer_planes_before_relaxing": "Ga₂N₂, Ga₂N₂ at 1.6 Å", "on_the_relaxed_bare_face": "each element's outermost atom lies at a depth of 0.0 Å for N and 0.2 Å for Ga", "hse06_gap_eV": 3.2, "r2scan_rvv10_gap_without_spin_orbit_coupling_eV": 2.32, "spin_orbit_coupling_included": true, "bare_ionisation_energy_eV": 6.63, "bare_electron_affinity_eV": 3.43}, "film": {"formula": "MgIn2S4", "space_group": "Fd-3m", "lattice_lengths_A": [10.764, 10.764, 10.764], "face": "(100)", "cells_in_the_ending": 1, "outer_planes_before_relaxing": "InS₂, Mg at 1.4 Å, In₂S₄ at 2.8 Å (the cut goes through a plane of In₂S₄, and leaves it partly filled, with InS₂)", "on_the_relaxed_bare_face": "each element's outermost atom lies at a depth of 0.0 Å for S, 0.7 Å for In and 2.2 Å for Mg", "note": "The lattice lengths are the unstrained crystal's, and the bare levels the strained film's.", "hse06_gap_eV": 2.73, "r2scan_rvv10_gap_without_spin_orbit_coupling_eV": 2.16, "spin_orbit_coupling_included": true, "bare_ionisation_energy_eV": 7.49, "bare_electron_affinity_eV": 4.76}, "fit": "1 cell of MgIn₂S₄(100) on 2 of GaN(11-20), with [01-1] along [1-101], in 57.1 Å² and 145 atoms; the film is strained by +2.4% and −3.7% in the plane and +1.0% along its normal", "values": {"valence_offset_eV": -1.05, "conduction_offset_eV": -1.52, "work_of_separation_J_per_m2": 0.9, "shortest_distance_across_A": 2.15, "interface_dipole_eV": -0.18, "alignment": "staggered (type II), with the lower conduction edge in MgIn₂S₄ and the higher valence edge in GaN"}, "standard_errors": {}, "definitions": {"valence_offset_eV": "The film's valence edge less the substrate's.", "conduction_offset_eV": "The film's conduction edge less the substrate's.", "work_of_separation_J_per_m2": "The energy to part the interface into two relaxed slabs, with the film still strained.", "shortest_distance_across_A": "The shortest distance between an atom of the substrate and one of the film.", "interface_dipole_eV": "How far joining raises the film's levels against the substrate's, from where a common vacuum level puts them."}, "search": ["the learned potential PET-MAD, with D3's dispersion, relaxed 32 placings, and has a work of separation of 0.90 J/m² for this one", "GaN ends, before relaxing and in one cell of its face, in Ga₂N₂, Ga₂N₂ at 1.6 Å", "MgIn₂S₄ ends, before relaxing and in one cell of its face, in InS₂, Mg at 1.4 Å, In₂S₄ at 2.8 Å (the cut goes through a plane of In₂S₄, and leaves it partly filled, with InS₂)"], "other_endings": [], "bonding": "shortest distance across 2.15 Å (In–N, the film's atom first); contacts within 1.17 times their covalent radii and 0.7 Å of both atoms' shortest: In–N 1.8 per nm² at 2.15 Å, S–Ga 3.5 per nm² at 2.32–2.40 Å", "structure": {"cell_A": [[5.183, 5.512, 0.0], [-5.183, 5.512, 0.0], [0.0, 0.0, 51.84]], "symbols": "Ga Ga N N Ga Ga N N Ga Ga N N Ga Ga N N Ga Ga N N Ga Ga N N Ga Ga N N Ga Ga N N Ga Ga N N Ga Ga N N Ga Ga N N Ga Ga N N Ga Ga N N Ga Ga N N Ga Ga N N Ga Ga N N Ga Ga N N Ga Ga N N Ga Ga N N Ga Ga N N Ga Ga N N Ga Ga N N Ga Ga N N Ga Ga N N S In S Mg S S In In S S Mg S S In In S S Mg S S In In S S Mg S S In In S S Mg S S In In S S Mg S S In In S S Mg S In S", "substrate_atoms": 96, "positions_from_the_learned_potential_A": [[-0.13, 6.24, 6.77], [2.46, 4.78, 6.77], [-1.93, 6.45, 6.54], [0.66, 4.57, 6.54], [-0.0, 9.17, 8.09], [-2.59, 7.37, 8.09], [3.23, 3.68, 8.13], [0.64, 1.84, 8.13], [-0.01, 6.42, 9.75], [2.59, 4.6, 9.75], [-1.96, 6.44, 9.72], [0.63, 4.58, 9.72], [-0.0, 9.19, 11.31], [-2.59, 7.35, 11.31], [3.23, 3.67, 11.31], [0.64, 1.84, 11.31], [-0.0, 6.43, 12.9], [2.59, 4.59, 12.9], [-1.95, 6.43, 12.9], [0.64, 4.59, 12.9], [-0.0, 9.19, 14.5], [-2.59, 7.35, 14.5], [3.23, 3.67, 14.5], [0.64, 1.84, 14.5], [-0.0, 6.43, 16.09], [2.59, 4.59, 16.09], [-1.95, 6.43, 16.09], [0.64, 4.59, 16.09], [-0.0, 9.19, 17.68], [-2.59, 7.35, 17.68], [3.23, 3.67, 17.68], [0.64, 1.84, 17.68], [-0.0, 6.43, 19.27], [2.59, 4.59, 19.27], [-1.95, 6.43, 19.27], [0.64, 4.6, 19.26], [-0.0, 9.18, 20.81], [-2.59, 7.35, 20.87], [3.23, 3.67, 20.84], [0.64, 1.83, 20.85], [-0.03, 6.41, 22.45], [2.6, 4.58, 22.47], [-1.96, 6.41, 22.47], [0.65, 4.61, 22.43], [-0.16, 9.05, 23.74], [-2.66, 7.39, 24.06], [3.24, 3.62, 23.98], [0.65, 1.81, 24.04], [-0.13, 0.73, 6.77], [-2.72, 4.78, 6.77], [3.25, 6.45, 6.54], [0.66, 10.09, 6.54], [-0.0, 3.65, 8.09], [2.59, 7.37, 8.09], [-1.95, 3.68, 8.13], [0.64, 7.35, 8.13], [-0.01, 0.91, 9.75], [-2.6, 4.6, 9.75], [3.22, 6.44, 9.72], [0.63, 10.09, 9.72], [-0.0, 3.67, 11.31], [2.59, 7.35, 11.31], [-1.95, 3.67, 11.31], [0.64, 7.35, 11.31], [-0.0, 0.92, 12.9], [-2.59, 4.59, 12.9], [3.23, 6.43, 12.9], [0.64, 10.11, 12.9], [-0.0, 3.67, 14.5], [2.59, 7.35, 14.5], [-1.95, 3.67, 14.5], [0.64, 7.35, 14.5], [-0.0, 0.92, 16.09], [-2.59, 4.59, 16.09], [3.23, 6.43, 16.09], [0.64, 10.11, 16.09], [-0.0, 3.67, 17.68], [2.59, 7.35, 17.68], [-1.95, 3.67, 17.68], [0.64, 7.35, 17.68], [-0.0, 0.92, 19.27], [-2.59, 4.6, 19.27], [3.23, 6.43, 19.26], [0.64, 10.11, 19.25], [-0.0, 3.67, 20.82], [2.6, 7.34, 20.85], [-1.95, 3.67, 20.84], [0.64, 7.35, 20.87], [0.01, 0.91, 22.48], [-2.57, 4.58, 22.49], [3.24, 6.4, 22.42], [0.66, 10.11, 22.42], [-0.1, 3.46, 23.76], [2.63, 7.39, 23.97], [-1.91, 3.63, 23.98], [0.68, 7.39, 24.01], [3.25, 4.44, 45.3], [2.85, 6.6, 44.56], [-2.53, 3.42, 44.89], [3.14, 3.38, 43.15], [0.49, 3.66, 42.4], [2.93, 6.74, 42.01], [-2.28, 3.91, 42.45], [0.31, 1.19, 41.79], [0.23, 9.63, 42.05], [-2.3, 6.55, 42.17], [1.49, 5.14, 40.73], [0.42, 1.0, 39.31], [-2.21, 4.01, 39.69], [-2.19, 6.61, 39.46], [0.38, 9.39, 39.48], [0.34, 6.77, 39.35], [2.96, 3.74, 39.35], [-0.97, 2.55, 38.09], [0.29, 9.34, 36.82], [-2.24, 6.79, 36.82], [2.92, 3.93, 36.73], [0.32, 6.68, 36.73], [0.35, 4.03, 36.64], [2.89, 6.59, 36.64], [-3.56, 5.31, 35.37], [0.34, 6.57, 34.1], [2.9, 4.04, 34.1], [2.91, 6.69, 34.01], [0.32, 3.93, 34.01], [0.31, 1.29, 33.93], [-2.26, 3.81, 33.92], [-0.97, 8.06, 32.65], [0.33, 3.87, 31.36], [2.96, 6.83, 31.36], [-2.24, 3.98, 31.31], [0.37, 1.27, 31.32], [0.36, 9.63, 31.37], [-2.26, 6.61, 31.12], [1.74, 5.25, 29.91], [0.33, 1.08, 28.65], [-2.41, 4.07, 28.67], [-2.28, 6.82, 28.44], [0.2, 9.48, 28.89], [0.38, 6.87, 28.54], [2.98, 3.84, 28.31], [-1.49, 2.18, 27.48], [-1.99, 6.13, 25.97], [0.42, 6.54, 25.98], [2.87, 6.15, 25.89]], "relaxed_positions_A": [[-0.13, 6.24, 6.77], [2.46, 4.78, 6.77], [-1.93, 6.45, 6.54], [0.66, 4.57, 6.54], [-0.0, 9.17, 8.09], [-2.59, 7.37, 8.09], [3.23, 3.68, 8.13], [0.64, 1.84, 8.13], [-0.01, 6.42, 9.75], [2.59, 4.6, 9.75], [-1.96, 6.44, 9.72], [0.63, 4.58, 9.72], [-0.0, 9.19, 11.31], [-2.59, 7.35, 11.31], [3.23, 3.67, 11.31], [0.64, 1.84, 11.31], [-0.0, 6.43, 12.9], [2.59, 4.59, 12.9], [-1.95, 6.43, 12.9], [0.64, 4.59, 12.9], [-0.0, 9.19, 14.5], [-2.59, 7.35, 14.5], [3.23, 3.67, 14.5], [0.64, 1.84, 14.5], [-0.0, 6.43, 16.09], [2.59, 4.59, 16.09], [-1.95, 6.43, 16.09], [0.64, 4.59, 16.09], [-0.0, 9.19, 17.68], [-2.59, 7.35, 17.68], [3.23, 3.67, 17.68], [0.64, 1.84, 17.68], [-0.0, 6.43, 19.27], [2.6, 4.59, 19.27], [-1.95, 6.43, 19.27], [0.64, 4.6, 19.26], [-0.0, 9.18, 20.82], [-2.59, 7.34, 20.88], [3.23, 3.67, 20.84], [0.64, 1.83, 20.86], [-0.02, 6.41, 22.45], [2.6, 4.57, 22.48], [-1.95, 6.41, 22.47], [0.66, 4.61, 22.44], [-0.15, 9.06, 23.76], [-2.66, 7.38, 24.05], [3.24, 3.61, 23.99], [0.65, 1.8, 24.05], [-0.13, 0.73, 6.77], [-2.72, 4.78, 6.77], [3.25, 6.45, 6.54], [0.66, 10.09, 6.54], [-0.0, 3.65, 8.09], [2.59, 7.37, 8.09], [-1.95, 3.68, 8.13], [0.64, 7.35, 8.13], [-0.01, 0.91, 9.75], [-2.6, 4.6, 9.75], [3.22, 6.44, 9.72], [0.63, 10.09, 9.72], [-0.0, 3.67, 11.31], [2.59, 7.35, 11.31], [-1.95, 3.67, 11.31], [0.64, 7.35, 11.31], [-0.0, 0.92, 12.9], [-2.59, 4.59, 12.9], [3.23, 6.43, 12.9], [0.64, 10.11, 12.9], [-0.0, 3.67, 14.5], [2.59, 7.35, 14.5], [-1.95, 3.67, 14.5], [0.64, 7.35, 14.5], [-0.0, 0.92, 16.09], [-2.59, 4.59, 16.09], [3.23, 6.43, 16.09], [0.64, 10.11, 16.09], [-0.0, 3.67, 17.68], [2.59, 7.35, 17.68], [-1.95, 3.67, 17.68], [0.64, 7.35, 17.68], [0.0, 0.92, 19.27], [-2.59, 4.59, 19.27], [3.23, 6.43, 19.26], [0.65, 10.11, 19.26], [-0.0, 3.67, 20.82], [2.6, 7.34, 20.85], [-1.95, 3.67, 20.85], [0.64, 7.35, 20.87], [0.01, 0.9, 22.48], [-2.57, 4.58, 22.49], [3.24, 6.39, 22.42], [0.67, 10.11, 22.42], [-0.09, 3.46, 23.76], [2.63, 7.38, 23.97], [-1.9, 3.62, 23.99], [0.68, 7.39, 24.02], [3.23, 4.45, 45.32], [2.83, 6.61, 44.58], [-2.55, 3.43, 44.91], [3.12, 3.39, 43.17], [0.47, 3.67, 42.42], [2.91, 6.75, 42.03], [-2.3, 3.92, 42.47], [0.29, 1.2, 41.81], [0.21, 9.64, 42.07], [-2.32, 6.56, 42.19], [1.47, 5.15, 40.75], [0.4, 1.01, 39.33], [-2.23, 4.02, 39.71], [-2.21, 6.62, 39.48], [0.36, 9.4, 39.5], [0.32, 6.78, 39.37], [2.94, 3.75, 39.37], [-0.99, 2.56, 38.11], [0.27, 9.35, 36.84], [-2.26, 6.8, 36.84], [2.9, 3.94, 36.75], [0.3, 6.69, 36.75], [0.33, 4.04, 36.66], [2.87, 6.6, 36.66], [-3.58, 5.32, 35.39], [0.31, 6.58, 34.12], [2.88, 4.05, 34.12], [2.89, 6.69, 34.03], [0.3, 3.94, 34.03], [0.29, 1.29, 33.94], [-2.28, 3.82, 33.94], [-0.99, 8.07, 32.67], [0.31, 3.88, 31.38], [2.94, 6.83, 31.39], [-2.26, 3.97, 31.3], [0.35, 1.27, 31.31], [0.33, 9.64, 31.37], [-2.28, 6.61, 31.15], [1.71, 5.28, 29.91], [0.3, 1.1, 28.65], [-2.43, 4.06, 28.67], [-2.29, 6.79, 28.44], [0.17, 9.49, 28.87], [0.34, 6.89, 28.55], [2.93, 3.83, 28.36], [-1.44, 2.25, 27.36], [-2.0, 6.12, 25.98], [0.41, 6.54, 25.97], [2.86, 6.13, 25.9]], "largest_force_eV_per_A": 0.045}, "notes_on_the_results": {"warnings": ["MgIn₂S₄'s bare levels, and so the dipole, are those of its partly filled plane, and may be far from a real surface's. So may the line-up, where the crystals hardly bond.", "Alone, the slab of MgIn₂S₄ has rearranged, moving an atom of Mg by 1.2 Å. Its bare levels are that slab's, and the work is measured against it."]}, "run_times": ["structure search with the learned potential PET-MAD and D3 (145 atoms): 312 s on 16 vCPUs (AMD EPYC).", "r²SCAN+rVV10 potentials and edges of a bulk crystal in our DFT code, 2 runs (4 to 14 atoms): 6 to 9 s each on 16 vCPUs (AMD EPYC, Intel Xeon).", "HSE06 band edges of a bulk crystal in our DFT code, 2 runs (4 to 14 atoms): 9 to 21 s each on 16 vCPUs (Intel Xeon).", "r²SCAN+rVV10 relaxation of a slab in our DFT code, 3 runs (49 to 145 atoms): 80 to 409 s each on 16 vCPUs (Intel Xeon).", "r²SCAN+rVV10 single point of a slab in our DFT code, 3 runs (49 to 145 atoms): 44 to 474 s each on 16 vCPUs (AMD EPYC, Intel Xeon)."]}